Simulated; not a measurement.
{"material": "I4/mcm CoSn₂(101) on R-3 ZnPtF₆(01-12)", "family": "metals on semiconductors and insulators", "design": {"substrate": "ZnPtF6", "film": "CoSn2", "fit": 1}, "method": "One abrupt interface between two stoichiometric slabs in vacuum, at 0 K, with the film strained to the substrate. Indices are on the axes of each space group's standard setting. Each crystal was relaxed beforehand in r²SCAN+rVV10 in VASP. The learned potential PET-MAD ranked its faces and endings, and with D3 chose the arrangement, and but for magnetic metals and some other magnets set the film's thinning and inner displacements and each slab's far face, which DFT holds as they are. r²SCAN+rVV10 in our DFT code (PAW, 480 eV, dipole correction) relaxed up to 6 Å on each side of the interface, and the same atoms of each slab alone, for up to three pairs of endings. The values are those of the pair with the highest work of separation less the cost of its two cuts, which is the potential's less what the bare slabs gain in DFT. Band edges are those of the unstrained bulk crystals in HSE06, plus any spin–orbit shift from r²SCAN in VASP, lined up by the atoms' potentials in each slab's middle, and followed to the interface along any field there.", "check_against_measurements": {"summary": "The barriers were compared with published measurements on 249 pairs, whatever face was measured and with a pair's two barriers related by its measured gap, and were 0.45 eV off for electrons and 0.53 for holes (root mean square), with the largest misses on wide gaps. Their differences between two substrates under one metal beat predicting none, though for electrons only narrowly without the gaps of over 5 eV, but those between two metals on one substrate didn't: they were 0.44 eV off against 0.38, though 70% of those measured at 0.2 eV or more had the right sign. The works were compared with those of 62 pairs, mostly from liquid drops on ceramics or glass and then raised by 28% (the median by which the solid metals' calculated surface energies exceed their liquids' measured surface tensions), and were 0.76 J/m² too high on average, most of all on nitrides, SiC and diamond, and their differences were worse than predicting none (1.04 against 0.54 J/m²). The dipole is unchecked. Where two metals' barriers were calculated to differ by 0.65 eV or more, the measured difference was typically a third of that, so a ranking of metals is the calculation's, and may not hold in real contacts. The 25 electron barriers that were calculated at 0.6 eV or less, with 1.5 eV or more for holes, were 0.5 eV too low on average. About a fifth of the library was added after this comparison: most of its magnets, ordered alloys and semimetals, every crystal of over 24 atoms, and those with Pr, Nd or a noble gas. Eleven electron barriers with those metals, seven of them Cr's, were then 0.77 eV off, or 0.43 without Cr on BN, which was 2.2 eV too low. Three more were stopped unfinished.", "properties": {"electron barrier": {"bar": "missed, with an error in a change of substrate of 0.63 eV, against a bar of 0.40 and 1.31 for predicting no change", "least_change_taken_as_resolved": "0.65 eV"}, "hole barrier": {"bar": "missed, with an error in a change of substrate of 0.80 eV, against a bar of 0.40 and 1.71 for predicting no change", "least_change_taken_as_resolved": "0.8 eV"}}, "failed": {"a barrier's change between two metals on one substrate": "an error of 0.44 eV, against a bar of 0.40 and 0.38 for predicting no change", "work of separation": "an error in a change of 1.04 J/m², against a bar of 0.45 and 0.54 for predicting no change"}}, "known_limit": "Against measurements of liquid metals on crystals with a gap, this method's works of separation did worse than predicting no change. They are those of ideal, clean faces, and can be many times the measured ones, above all on diamond, SiC and nitrides. Our DFT code often warns that a k-mesh, which is shifted off Γ, lacks the crystal's symmetry. For 107 bulk crystals with that warning, the HSE06 gaps were within 0.1 eV of VASP's. Its effect on the slabs is untested.", "warnings": ["Nothing tests how far the two crystals would react in time, or whether this interface could be grown. Other faces, endings or oxygen contents can give very different values."], "caution": "Some of these results are doubtful; see the notes after them.", "substrate": {"formula": "ZnPtF6", "space_group": "R-3", "lattice_lengths_A": [4.885, 4.885, 13.763], "face": "(01-12)", "cells_in_the_ending": 1, "outer_planes_before_relaxing": "F, F₂ at 1.2 Å, ZnPt at 1.8 Å, F₂ at 2.4 Å (the cut goes through a plane of F₂, and leaves it partly filled, with F)", "on_the_relaxed_bare_face": "each element's outermost atom lies at a depth of 0.0 Å for F, 1.7 Å for Pt and 1.9 Å for Zn", "hse06_gap_eV": 4.27, "r2scan_rvv10_gap_without_spin_orbit_coupling_eV": 2.73, "spin_orbit_coupling_included": true, "bare_ionisation_energy_eV": 10.17, "bare_electron_affinity_eV": 5.9}, "film": {"formula": "CoSn2", "space_group": "I4/mcm", "lattice_lengths_A": [6.29, 6.29, 5.416], "face": "(101)", "cells_in_the_ending": 1, "outer_planes_before_relaxing": "Sn, Co at 0.3 Å, Sn at 0.7 Å, Sn at 2.1 Å", "on_the_relaxed_bare_face": "each element's outermost atom lies at a depth of 0.0 Å for Sn and 0.6 Å for Co", "note": "The lattice lengths are the unstrained crystal's, and the bare levels the strained film's.", "bare_work_function_eV": 4.47}, "fit": "3 cells of CoSn₂(101) on 3 of ZnPtF₆(01-12), with [1-1-1] along [01-1-1], in 78.9 Å² and 174 atoms; the film is strained by +5.0% and −4.0% in the plane and −0.8% along its normal", "values": {"electron_barrier_eV": 0.68, "hole_barrier_eV": 3.58, "work_of_separation_J_per_m2": 0.55, "shortest_distance_across_A": 2.37, "interface_dipole_eV": -2.11}, "standard_errors": {}, "definitions": {"electron_barrier_eV": "The substrate's conduction edge less the Fermi level.", "hole_barrier_eV": "The Fermi level less the substrate's valence edge.", "work_of_separation_J_per_m2": "The energy to part the interface into two relaxed slabs, with the film still strained.", "shortest_distance_across_A": "The shortest distance between an atom of the substrate and one of the film.", "interface_dipole_eV": "How far joining raises the film's levels against the substrate's, from where a common vacuum level puts them."}, "search": ["the learned potential PET-MAD, with D3's dispersion, relaxed 32 placings, and has a work of separation of 0.93 J/m² for this one", "ZnPtF₆ ends, before relaxing and in one cell of its face, in F, F₂ at 1.2 Å, ZnPt at 1.8 Å, F₂ at 2.4 Å (the cut goes through a plane of F₂, and leaves it partly filled, with F)", "CoSn₂ ends, before relaxing and in one cell of its face, in Sn, Co at 0.3 Å, Sn at 0.7 Å, Sn at 2.1 Å"], "other_endings": [], "bonding": "shortest distance across 2.37 Å (Sn–F, the film's atom first); contacts within 1.17 times their covalent radii and 0.7 Å of both atoms' shortest: none", "structure": {"cell_A": [[0.0, 5.385, 0.0], [-14.654, 0.0, 0.0], [0.0, 0.0, 44.8]], "symbols": "F F F Zn Pt F F F F F F Zn Pt F F F F F F Zn Pt F F F F F F Zn Pt F F F F F F Zn Pt F F F F F F Zn Pt F F F F F F Zn Pt F F F F F F Zn Pt F F F F F F Zn Pt F F F F F F Zn Pt F F F F F F Zn Pt F F F F F F Zn Pt F F F F F F Zn Pt F F F F F F Zn Pt F F F F F F Zn Pt F F F Sn Co Sn Sn Co Sn Sn Co Sn Sn Co Sn Sn Co Sn Sn Co Sn Sn Co Sn Sn Co Sn Sn Co Sn Sn Co Sn Sn Co Sn Sn Co Sn Sn Co Sn Sn Co Sn Sn Co Sn Sn Co Sn Sn Co Sn Sn Co Sn", "substrate_atoms": 120, "positions_from_the_learned_potential_A": [[-6.6, 4.91, 7.11], [-8.9, 0.3, 8.29], [-8.19, 3.0, 8.26], [-9.69, 1.94, 9.02], [-7.33, 4.66, 8.84], [-6.49, 0.95, 9.39], [-5.76, 3.64, 9.37], [-8.09, 4.38, 10.66], [-8.92, 1.69, 10.81], [-6.44, 2.42, 11.93], [-5.68, 5.15, 11.95], [-7.34, 4.13, 12.51], [-9.76, 1.43, 12.55], [-8.97, 3.12, 13.11], [-8.18, 0.46, 13.13], [-5.68, 1.19, 14.3], [-6.54, 3.89, 14.37], [-8.92, 4.62, 15.55], [-8.12, 1.96, 15.56], [-9.77, 0.95, 16.14], [-7.33, 3.65, 16.14], [-6.53, 5.33, 16.72], [-5.74, 2.68, 16.73], [-8.12, 3.4, 17.91], [-8.98, 0.72, 17.98], [-6.47, 1.45, 19.15], [-5.68, 4.18, 19.17], [-7.32, 3.17, 19.72], [-9.77, 0.48, 19.72], [-8.93, 2.14, 20.36], [-8.21, 4.86, 20.39], [-5.72, 0.22, 21.49], [-6.47, 2.9, 21.65], [-8.77, 3.54, 22.97], [-7.97, 0.86, 22.91], [-9.68, 5.26, 23.11], [-7.15, 2.56, 23.45], [-6.28, 4.24, 24.06], [-5.55, 1.54, 24.03], [-7.84, 2.28, 25.29], [-1.72, 4.91, 7.11], [-4.01, 0.3, 8.29], [-3.3, 3.0, 8.26], [-4.81, 1.94, 9.02], [-2.44, 4.66, 8.84], [-1.6, 0.95, 9.39], [-0.87, 3.64, 9.37], [-3.21, 4.38, 10.66], [-4.04, 1.69, 10.81], [-1.56, 2.42, 11.93], [-0.8, 5.15, 11.95], [-2.45, 4.13, 12.51], [-4.88, 1.43, 12.55], [-4.09, 3.12, 13.11], [-3.3, 0.46, 13.13], [-0.79, 1.19, 14.3], [-1.65, 3.89, 14.37], [-4.03, 4.62, 15.55], [-3.24, 1.96, 15.56], [-4.88, 0.95, 16.14], [-2.44, 3.65, 16.14], [-1.64, 5.33, 16.72], [-0.85, 2.68, 16.73], [-3.23, 3.4, 17.91], [-4.09, 0.72, 17.98], [-1.59, 1.45, 19.15], [-0.8, 4.18, 19.17], [-2.44, 3.17, 19.73], [-4.88, 0.47, 19.73], [-4.04, 2.13, 20.37], [-3.33, 4.85, 20.41], [-0.85, 0.22, 21.48], [-1.62, 2.9, 21.72], [-3.84, 3.58, 23.17], [-3.09, 0.86, 23.02], [-4.81, 5.28, 23.13], [-2.21, 2.55, 23.54], [-1.3, 4.2, 24.13], [-0.62, 1.47, 24.02], [-2.82, 2.24, 25.42], [-11.49, 4.91, 7.11], [-13.78, 0.3, 8.29], [-13.07, 3.0, 8.26], [-14.57, 1.94, 9.02], [-12.21, 4.66, 8.84], [-11.37, 0.95, 9.39], [-10.64, 3.64, 9.37], [-12.98, 4.38, 10.66], [-13.81, 1.69, 10.81], [-11.33, 2.42, 11.93], [-10.57, 5.15, 11.95], [-12.22, 4.13, 12.51], [-14.65, 1.43, 12.55], [-13.86, 3.12, 13.11], [-13.06, 0.46, 13.13], [-10.56, 1.19, 14.3], [-11.42, 3.89, 14.37], [-13.8, 4.62, 15.55], [-13.01, 1.96, 15.56], [-14.65, 0.95, 16.14], [-12.21, 3.65, 16.14], [-11.41, 5.33, 16.72], [-10.62, 2.68, 16.73], [-13.0, 3.4, 17.91], [-13.86, 0.72, 17.98], [-11.36, 1.45, 19.15], [-10.57, 4.18, 19.17], [-12.21, 3.17, 19.72], [-14.65, 0.47, 19.72], [-13.82, 2.13, 20.36], [-13.11, 4.85, 20.4], [-10.61, 0.21, 21.48], [-11.35, 2.89, 21.67], [-13.62, 3.49, 22.97], [-12.84, 0.81, 22.91], [-14.54, 5.2, 23.08], [-12.0, 2.5, 23.46], [-11.15, 4.17, 24.09], [-10.41, 1.48, 24.04], [-12.68, 2.11, 25.3], [-0.2, 0.3, 37.69], [-14.58, 2.97, 37.1], [-12.2, 1.71, 37.18], [-12.92, 4.33, 35.7], [-10.73, 2.82, 35.23], [-0.33, 1.82, 34.93], [-12.39, 1.67, 33.62], [-11.75, 4.33, 33.23], [-14.36, 4.58, 32.93], [-0.42, 2.03, 31.58], [-12.8, 0.5, 31.27], [-12.16, 3.15, 30.9], [-14.44, 4.82, 29.58], [-13.81, 2.03, 29.26], [-11.6, 0.52, 28.84], [-12.37, 3.16, 27.35], [-0.23, 3.68, 27.42], [-14.65, 0.93, 26.79], [-9.97, 3.89, 37.69], [-9.7, 1.18, 37.1], [-7.32, 5.3, 37.18], [-8.04, 2.54, 35.7], [-5.84, 1.02, 35.23], [-10.1, 0.03, 34.93], [-7.51, 5.26, 33.62], [-6.87, 2.54, 33.23], [-9.48, 2.79, 32.93], [-10.18, 0.23, 31.6], [-7.91, 4.07, 31.28], [-7.27, 1.33, 30.9], [-9.56, 3.01, 29.59], [-8.96, 0.2, 29.31], [-6.72, 4.02, 28.83], [-7.44, 1.3, 27.39], [-9.96, 1.84, 27.44], [-9.69, 4.47, 26.79], [-5.08, 2.1, 37.69], [-4.81, 4.77, 37.1], [-2.44, 3.5, 37.18], [-3.15, 0.74, 35.7], [-0.96, 4.61, 35.23], [-5.22, 3.62, 34.93], [-2.62, 3.47, 33.62], [-1.98, 0.74, 33.23], [-4.59, 0.99, 32.93], [-5.3, 3.82, 31.58], [-3.03, 2.28, 31.27], [-2.39, 4.94, 30.89], [-4.68, 1.2, 29.54], [-4.05, 3.8, 29.28], [-1.86, 2.3, 28.84], [-2.62, 4.93, 27.36], [-5.1, 0.01, 27.37], [-4.79, 2.67, 26.66]], "relaxed_positions_A": [[-6.6, 4.91, 7.11], [-8.9, 0.3, 8.29], [-8.19, 3.0, 8.26], [-9.69, 1.94, 9.02], [-7.33, 4.66, 8.84], [-6.49, 0.95, 9.39], [-5.76, 3.64, 9.37], [-8.09, 4.38, 10.66], [-8.92, 1.69, 10.81], [-6.44, 2.42, 11.93], [-5.68, 5.15, 11.95], [-7.34, 4.13, 12.51], [-9.76, 1.43, 12.55], [-8.97, 3.12, 13.11], [-8.18, 0.46, 13.13], [-5.68, 1.19, 14.3], [-6.54, 3.89, 14.37], [-8.92, 4.62, 15.55], [-8.12, 1.96, 15.56], [-9.77, 0.95, 16.14], [-7.33, 3.65, 16.14], [-6.53, 5.33, 16.72], [-5.74, 2.68, 16.73], [-8.12, 3.4, 17.91], [-8.98, 0.72, 17.98], [-6.47, 1.45, 19.15], [-5.68, 4.18, 19.17], [-7.32, 3.16, 19.77], [-9.77, 0.47, 19.73], [-8.96, 2.14, 20.32], [-8.21, 4.88, 20.33], [-5.71, 0.23, 21.48], [-6.52, 2.93, 21.6], [-8.86, 3.64, 22.9], [-8.07, 0.91, 22.85], [-9.75, 5.33, 23.24], [-7.24, 2.61, 23.43], [-6.4, 4.28, 24.07], [-5.64, 1.56, 24.06], [-7.98, 2.32, 25.23], [-1.72, 4.91, 7.11], [-4.01, 0.3, 8.29], [-3.3, 3.0, 8.26], [-4.81, 1.94, 9.02], [-2.44, 4.66, 8.84], [-1.6, 0.95, 9.39], [-0.87, 3.64, 9.37], [-3.21, 4.38, 10.66], [-4.04, 1.69, 10.81], [-1.56, 2.42, 11.93], [-0.8, 5.15, 11.95], [-2.45, 4.13, 12.51], [-4.88, 1.43, 12.55], [-4.09, 3.12, 13.11], [-3.3, 0.46, 13.13], [-0.79, 1.19, 14.3], [-1.65, 3.89, 14.37], [-4.03, 4.62, 15.55], [-3.24, 1.96, 15.56], [-4.88, 0.95, 16.14], [-2.44, 3.65, 16.14], [-1.64, 5.33, 16.72], [-0.85, 2.68, 16.73], [-3.23, 3.4, 17.91], [-4.09, 0.72, 17.98], [-1.59, 1.45, 19.15], [-0.8, 4.18, 19.17], [-2.43, 3.16, 19.78], [-4.89, 0.47, 19.73], [-4.08, 2.14, 20.33], [-3.33, 4.87, 20.35], [-0.84, 0.22, 21.46], [-1.67, 2.92, 21.64], [-3.97, 3.65, 23.05], [-3.19, 0.9, 22.93], [-4.89, 5.32, 23.24], [-2.3, 2.58, 23.48], [-1.37, 4.24, 24.12], [-0.66, 1.48, 24.06], [-2.91, 2.25, 25.32], [-11.49, 4.91, 7.11], [-13.78, 0.3, 8.29], [-13.07, 3.0, 8.26], [-14.57, 1.94, 9.02], [-12.21, 4.66, 8.84], [-11.37, 0.95, 9.39], [-10.64, 3.64, 9.37], [-12.98, 4.38, 10.66], [-13.81, 1.69, 10.81], [-11.33, 2.42, 11.93], [-10.57, 5.15, 11.95], [-12.22, 4.13, 12.51], [-14.65, 1.43, 12.55], [-13.86, 3.12, 13.11], [-13.06, 0.46, 13.13], [-10.56, 1.19, 14.3], [-11.42, 3.89, 14.37], [-13.8, 4.62, 15.55], [-13.01, 1.96, 15.56], [-14.65, 0.95, 16.14], [-12.21, 3.65, 16.14], [-11.41, 5.33, 16.72], [-10.62, 2.68, 16.73], [-13.0, 3.4, 17.91], [-13.86, 0.72, 17.98], [-11.36, 1.45, 19.15], [-10.57, 4.18, 19.17], [-12.2, 3.16, 19.76], [-14.66, 0.47, 19.72], [-13.85, 2.14, 20.31], [-13.1, 4.87, 20.33], [-10.59, 0.22, 21.48], [-11.38, 2.9, 21.58], [-13.71, 3.58, 22.83], [-12.92, 0.85, 22.84], [-14.6, 5.27, 23.18], [-12.09, 2.58, 23.4], [-11.24, 4.27, 24.06], [-10.5, 1.56, 24.06], [-12.82, 2.3, 25.2], [-0.21, 0.32, 37.7], [-14.59, 2.99, 37.11], [-12.21, 1.72, 37.19], [-12.93, 4.35, 35.71], [-10.73, 2.83, 35.24], [-0.34, 1.84, 34.94], [-12.4, 1.69, 33.63], [-11.76, 4.35, 33.24], [-14.37, 4.6, 32.95], [-0.43, 2.02, 31.55], [-12.8, 0.51, 31.25], [-12.17, 3.15, 30.89], [-14.46, 4.81, 29.56], [-13.84, 2.02, 29.24], [-11.62, 0.55, 28.8], [-12.37, 3.19, 27.35], [-0.23, 3.67, 27.39], [-14.62, 0.91, 26.8], [-9.98, 3.91, 37.7], [-9.7, 1.19, 37.11], [-7.33, 5.31, 37.19], [-8.05, 2.55, 35.71], [-5.85, 1.04, 35.24], [-10.11, 0.04, 34.94], [-7.52, 5.28, 33.63], [-6.87, 2.55, 33.24], [-9.49, 2.8, 32.95], [-10.2, 0.23, 31.58], [-7.92, 4.08, 31.25], [-7.28, 1.33, 30.88], [-9.57, 3.01, 29.55], [-8.97, 0.19, 29.27], [-6.73, 4.06, 28.78], [-7.46, 1.35, 27.39], [-10.0, 1.88, 27.39], [-9.71, 4.55, 26.76], [-5.09, 2.11, 37.7], [-4.82, 4.78, 37.11], [-2.44, 3.52, 37.19], [-3.16, 0.76, 35.71], [-0.97, 4.63, 35.24], [-5.22, 3.63, 34.94], [-2.63, 3.48, 33.63], [-1.99, 0.76, 33.24], [-4.6, 1.01, 32.95], [-5.31, 3.82, 31.56], [-3.04, 2.29, 31.24], [-2.4, 4.94, 30.89], [-4.68, 1.2, 29.51], [-4.07, 3.8, 29.27], [-1.87, 2.32, 28.77], [-2.63, 4.97, 27.34], [-5.13, 0.03, 27.33], [-4.81, 2.73, 26.69]], "largest_force_eV_per_A": 0.063}, "notes_on_the_results": {"warnings": ["ZnPtF₆'s bare levels, and so the dipole, are those of its partly filled plane, and may be far from a real surface's. So may the line-up, where the crystals hardly bond."]}, "run_times": ["structure search with the learned potential PET-MAD and D3 (174 atoms): 422 s on 16 vCPUs (Intel Xeon).", "r²SCAN+rVV10 potentials and edges of a bulk crystal in our DFT code (8 atoms): 7 s on 16 vCPUs (AMD EPYC).", "HSE06 band edges of a bulk crystal in our DFT code (8 atoms): 16 s on 16 vCPUs (Intel Xeon).", "r²SCAN+rVV10 relaxation of a slab in our DFT code, 3 runs (54 to 174 atoms): 107 to 1,662 s each on 16 vCPUs (AMD EPYC, Intel Xeon).", "r²SCAN+rVV10 single point of a slab in our DFT code, 3 runs (54 to 174 atoms): 68 to 1,160 s each on 16 vCPUs (Intel Xeon)."]}